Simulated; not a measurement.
{"property": "local vibrational modes of a defect", "host": "4H-SiC", "formula": "SiC", "defect": "S on a site of C paired with an interstitial N", "symbol": "S_C–N_i", "charge": "+1", "space_group_of_the_host": "P6_3mc", "series": ["Local modes of an interstitial N paired with another defect, in 4H-SiC", "Local modes of S_C–N_i in 4H-SiC, by charge", "Local modes of S_C–N_i(+1) across hosts"], "method": "Every value is calculated by DFT, and not measured, in the plane-wave PAW program VASP 6.6.1, and is in the meta-GGA r²SCAN unless it's under another method's name. The cell has 96 sites, on the lattice of r²SCAN in our DFT code, with one mean-value k-point, a cutoff of 500 eV and the PAW files C_GW_new, N_GW_new, S_GW and Si. Its charge has a uniform background, and its forces no correction for that. Each run began with a rough one in PBEsol, from neutral atoms, whose mismatch in charge can set off a BRMIX warning there. The form and spin that it starts from were the lowest at this charge in HSE06, in a search of many sites, shapes and spins in our DFT code, on an earlier build, and in further relaxations that bettered it, in which this charge is stable for some Fermi levels. That leaves out states whose carrier spreads into the host's bands. Such a search misses a lower form in about 4% of cases. r²SCAN relaxed that start, and moved the light atom (N#1) by ±0.02 Å along three axes. The other force constants began as the perfect supercell's in r²SCAN, with guessed springs for new bonds. Those that a local mode needs were then calculated, by further moves along it, until at least 95% of it lay along calculated moves. That analysis is by our own code. To compare methods, the screened hybrid HSE06 and the GGAs PBEsol and RPBE were each set to relax the defect in that cell, and to move it there along the highest of those modes, up to three (only the highest of a degenerate set), allowing for a small change in their shape. All keep that one lattice. Each method's own would change its values. There is no dispersion term, spin–orbit coupling, temperature or zero-point expansion of the lattice.", "lab_check": "For modes of heavier atoms, r²SCAN passed a check against 45 measured lines in semiconductors, with none in an oxide. It found no mode for one. Its harmonic values of the rest were 2.0% off on average and 9% at worst, and its changes between defects in one host were 8% off, with the right sign in 269 of the 270 that were over 3%. HSE06 was about 2% off, and PBEsol and RPBE 3 to 4% too low. Over both H and heavier atoms, 45 isotope shifts were 4.6% off. Most of the measured lines were read in abstracts, reviews and tables, and no mode in a gap of the host's bands was among them.", "known_error": "In 95 defects in oxides, nitrides and other crystals with wide gaps, a cell of about twice this size changed local modes by 0.5% on average and 2.6% at most, but for one that relaxed otherwise. A 2×2×2 k-mesh changed those of about 120 defects by 0.2% on average and 3% at most. Harder PAW files at 950 eV changed 115 defects' modes by 0.5% on average and 7% at most. Moving every atom changed three defects' by at most 0.2%. A mode near a band's edge can count as local in one cell and not in another, and one can be missed if it's weakly localised, above all in a gap, or if it lies mostly on a displaced neighbour. Under 1,000 cm⁻¹ HSE06's values, which come from its forces, are now and then rough. ", "definitions": "A local mode here lies outside the perfect crystal's phonon bands (over 1% above their top, or in a gap and 2.5% clear of them), and has at least 30% of its kinetic energy on the light atoms and their neighbours. The defect's other atoms may have modes of their own, which are given apart, and only where they were calculated and lie over 2% above the bands. The point group is that of the atoms within about 3 Å of the defect, to 0.05 Å. Modes that it makes degenerate are given as one, at their mean, since the cell's shape and its k-points can split them, and can lower the point group too. Wavenumbers are harmonic unless they're called anharmonic, and are for each element's commonest isotope. Whether a mode shows in infrared absorption or Raman scattering isn't calculated. A light atom's force constants and own wavenumbers are with every other atom held, along its three principal axes, and aren't lines of a spectrum. Its quartiles are those of the wavenumbers among which its kinetic energy along that axis is shared once all atoms move. Inside the host's bands these are rough, since they rest mostly on the perfect crystal's force constants, and are no sharp lines. A small v is a vacancy.", "notes": ["The two parts aren't bonded to each other, but lie on opposite sides of one Si."], "structure_in_r²SCAN": {"shape": "One S lies on a 4-fold site of C, with 4 Si at 2.17 to 2.43 Å. One N lies 0.99 Å from a 4-fold site of C, with 1 C at 1.41 Å and 2 Si at 1.63 to 1.74 Å. Those two atoms are 4.14 Å apart. Of the host's other atoms, these have drawn apart: Si–C from 1.89 to 2.82 Å.", "point_group": "Cs", "atoms_Å": {"N#1": "0.000 0.000 0.000", "C#2": "0.902 0.498 -0.968", "Si#3": "-1.409 -0.825 -0.034", "Si#4": "0.378 0.202 1.684", "S#5": "0.487 0.266 4.107"}, "largest_force_left_eV/Å": 0.01}, "electrons_in_r²SCAN": {"net_spin_μB": 0, "least_gap_within_one_spin_at_the_k_point_eV": 2.47, "energies_of_other_net_spins_above_it_unrelaxed_eV": {"2 μB": 2.64}}, "top_of_the_host's_phonon_bands_in_r²SCAN": "956 cm⁻¹, from the force constants of a perfect cell of 160 sites. Those lack the long-range field of the longest longitudinal optical waves, which may lie higher, or in a gap. Without that field a gap among the optical bands can also close, and a mode in it then isn't listed.", "local_modes": [{"r²SCAN_wavenumber_cm⁻¹": 1389, "degeneracy": 1, "lies": "45% above the host's phonon bands", "shares_of_its_kinetic_energy": {"N#1": 0.65, "C#2": 0.29, "Si#3": 0.05}, "moves_for_a_longest_of_1": {"N#1": "-0.78 -0.44 0.44", "C#2": "0.42 0.22 -0.54", "Si#3": "0.16 0.10 0.02"}, "changes_of_bonds_with_those_moves": {"N#1–C#2": 1.67, "N#1–Si#3": -1.08, "N#1–Si#4": -0.22}, "direction_of_N#1's_move": "64° from the c axis", "isotopes_in_r²SCAN": [{"change": "¹⁵N in place of ¹⁴N at N#1", "wavenumber_cm⁻¹": 1359, "shift_cm⁻¹": -30.1}, {"change": "¹³C in place of ¹²C at C#2", "wavenumber_cm⁻¹": 1374, "shift_cm⁻¹": -15.0}], "by_method_cm⁻¹": {"r²SCAN": 1389, "HSE06": 1422, "PBEsol": 1376, "RPBE": 1366}, "methods'_range_as_%_of_their_mean": 4.0}, {"r²SCAN_wavenumber_cm⁻¹": 1025, "degeneracy": 1, "lies": "7% above the host's phonon bands", "shares_of_its_kinetic_energy": {"N#1": 0.51, "C#2": 0.25, "Si#3": 0.12, "Si#4": 0.02}, "moves_for_a_longest_of_1": {"N#1": "-0.58 -0.34 -0.74", "C#2": "-0.09 -0.05 0.74", "Si#3": "0.29 0.17 0.03", "Si#4": "0.06 0.03 0.14"}, "changes_of_bonds_with_those_moves": {"N#1–C#2": -0.6, "N#1–Si#3": -1.03, "N#1–Si#4": 1.03}, "direction_of_N#1's_move": "42° from the c axis", "isotopes_in_r²SCAN": [{"change": "¹⁵N in place of ¹⁴N at N#1", "wavenumber_cm⁻¹": 1008, "shift_cm⁻¹": -16.7}, {"change": "¹³C in place of ¹²C at C#2", "wavenumber_cm⁻¹": 1016, "shift_cm⁻¹": -9.1}], "by_method_cm⁻¹": {"r²SCAN": 1025, "HSE06": 1034, "PBEsol": 997, "RPBE": 999}, "methods'_range_as_%_of_their_mean": 3.6}, {"r²SCAN_wavenumber_cm⁻¹": 714, "degeneracy": 1, "lies": "in the gap between the host's phonon bands, from 627 to 740 cm⁻¹", "motion": "It's mostly a motion of other atoms, with under a tenth of its kinetic energy on N#1.", "shares_of_its_kinetic_energy": {"C#2": 0.24, "Si#3": 0.14, "Si#4": 0.11, "N#1": 0.1}, "moves_for_a_longest_of_1": {"N#1": "0.08 0.04 -0.58", "C#2": "0.83 0.51 -0.23", "Si#3": "-0.39 -0.23 0.19", "Si#4": "0.09 0.10 0.43"}, "changes_of_bonds_with_those_moves": {"N#1–C#2": 0.41, "N#1–Si#3": 0.52, "N#1–Si#4": 0.98}, "isotopes_in_r²SCAN": [{"change": "¹⁵N in place of ¹⁴N at N#1", "wavenumber_cm⁻¹": 711, "shift_cm⁻¹": -2.5}], "by_method_cm⁻¹": {"r²SCAN": 714, "HSE06": 721, "PBEsol": 698, "RPBE": 699}, "methods'_range_as_%_of_their_mean": 3.3}], "light_atoms_in_r²SCAN": [{"atom": "N#1", "neighbours_Å": {"C#2": 1.414, "Si#3": 1.633, "Si#4": 1.738}, "principal_axes": [{"axis": "-0.81 -0.46 0.35", "force_constant_eV/Å²": 71.5, "own_wavenumber_cm⁻¹": 1178, "quartiles_cm⁻¹": [710, 1390, 1390]}, {"axis": "0.30 0.18 0.94", "force_constant_eV/Å²": 37.9, "own_wavenumber_cm⁻¹": 858, "quartiles_cm⁻¹": [710, 930, 1020]}, {"axis": "-0.50 0.87 0.00", "force_constant_eV/Å²": 3.76, "own_wavenumber_cm⁻¹": 270, "quartiles_cm⁻¹": [170, 170, 240]}]}], "bonds_by_method_Å": {"N#1–C#2": {"r²SCAN": 1.414, "HSE06": 1.408, "PBEsol": 1.408, "RPBE": 1.417}}, "host_crystal": {"primitive_cell_Å": ["3.0779 0.0000 0.0000", "-1.5390 2.6655 0.0000", "0.0000 0.0000 10.0772"], "supercell_matrices": {"96 sites": [[4, 2, 0], [-2, 2, 0], [1, 2, 1]]}}, "run_times": ["r²SCAN relaxation, force constants and local modes, in VASP, in the small cell (97 atoms): 2,299 s on 16 vCPUs (Intel Xeon).", "HSE06 relaxation and displacements, in VASP, in the small cell (97 atoms): 953 s on 32 vCPUs (Intel Xeon).", "PBEsol relaxation and displacements, in VASP, in the small cell (97 atoms): 268 s on 16 vCPUs (Intel Xeon).", "RPBE relaxation and displacements, in VASP, in the small cell (97 atoms): 425 s on 16 vCPUs (Intel Xeon).", "r²SCAN single point at another spin, in VASP, in the small cell (97 atoms): 149 s on 16 vCPUs (Intel Xeon)."]}